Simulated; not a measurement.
{"formula": "KYAs2O7", "space_group": "C2", "property": "effective masses", "method": {"name": "r²SCAN without spin–orbit coupling or phonons, as the bare bands' conductivity masses, averaged over each edge's carriers at 300 K", "program": "The DFT code and BoltzTraP2 26.3.1", "known_error": "We have no test on bands as narrow as its holes', whose masses depend strongly on the functional, and whose real carriers often hop as small polarons, while in our tests the electrons' masses of 12 semiconductors were 8% off HSE06's."}, "notes": ["A carrier's mass is the harmonic mean over directions.", "The distance to the next band is the least at one k-point, among the states within 0.1 eV of the edge.", "Coordinates of k are in the reciprocal axes of the conventional cell.", "The remaining notes are on the crystal's structure and ground state.", "The gap in r²SCAN is typically 20 to 30% too narrow, by our tests."], "structure": {"cell": {"a": 7.382, "b": 9.306, "c": 4.975, "beta": 99.85}, "sites": [["K", "2a", 0, 0, 0], ["Y", "2a", 0, 0.6053, 0], ["As", "4c", 0.2063, 0.2787, 0.4247], ["O", "2b", 0, 0.2026, 0.5], ["O", "4c", 0.1477, 0.7836, 0.2818], ["O", "4c", 0.159, 0.4367, 0.2697], ["O", "4c", 0.2298, 0.6548, 0.7823]], "relaxed_in": "r²SCAN", "starting_structure": "a guess, made by putting other elements into a known structure and scaling its cell"}, "values": {"electron_mass_mₑ": 0.55, "electron_masses_by_direction_mₑ": {"at 19° from a": 0.47, "at 19° from the normal to the ab plane": 0.57, "along b": 0.64}, "electron_density_of_states_mass_mₑ": 0.54, "effective_density_of_conduction_states_at_300_K_per_cm3": 1e+19, "conduction_bottom_at": "Γ", "distance_to_the_next_conduction_band_eV": 1.87, "hole_mass_mₑ": 9.4, "hole_masses_by_direction_mₑ": {"at 3° from [10−1]": 7.0, "at 20° from [101]": 11, "along b": 12}, "hole_density_of_states_mass_mₑ": 15, "effective_density_of_valence_states_at_300_K_per_cm3": 1.4e+21, "valence_top_at": "near k = (0.16, 0, 0.34)", "distance_to_the_next_valence_band_eV": 0.01}, "ground_state": {"method": "r²SCAN", "program": "dft", "energy_above_hull_meV_per_atom": 34, "magnetic_order": "none"}, "run_times": {"this_property": ["r²SCAN single point with band energies, 2 runs (11 atoms, 60 k-points): 11 s (bands at 1 k-point) and 18 s (bands at 97 k-points) on 4 vCPUs (Intel Xeon).", "r²SCAN single point with band energies, 4 runs (11 atoms, 60 k-points): from 12 s (bands at 320 k-points) to 27 s (bands at 296 k-points) on 16 vCPUs (Intel Xeon), summing to 77 s.", "BoltzTraP2, band interpolation and Boltzmann transport (11 atoms, 5 bands, 595 irreducible k-points): 8 s on 4 vCPUs (Intel Xeon).", "Together these used 23 vCPU-minutes."]}}